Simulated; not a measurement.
{"formula": "Ba3Lu2TcO9", "space_group": "P-3m1", "property": "orbital make-up of the electronic states", "method": {"name": "r²SCAN, with Löwdin's projections of the states", "program": "our DFT code", "known_error": "In our tests on 61 crystals, our DFT code and VASP agreed within 0.05 eV on a centre and 1 point on a share nine times in ten, but another choice of orbitals often changes a share by 10 to 60% of itself, and typically moves a centre by 0.1 eV, or by 0.3 for an early metal's d and 0.7 for a metal's p."}, "notes": ["Our DFT code projects the states on free atoms' orbitals, made orthogonal by Löwdin's method, and our own script averages over energy, so counts and shares are approximate.", "A shell's centre is the mean energy of the middle 80% of its filled states, over all its element's atoms, and its marks are the means around their 10% and 90% points. Its count includes its share of the bonds, so a formally empty shell has one too.", "What a shell has below the lowest energy that is counted, as in the 2s bands of N, O and F, is left out, so its count can be short.", "Energies are from the Fermi level, and states are counted down to −12 eV, or −17 for Ba 5p. A shell may have gaps between its marks, so its centre is a mean and needn't be a level. Weight in a distant band can pull a mark far out, and the centre too.", "Densities of states are of both spins, and are converged to about 5%, except beside narrow peaks and in dips. Those at the Fermi level are averaged over about 0.1 eV, so beside a steep edge they take in its tail.", "The rest of the states lies in shells that aren't named, such as most elements' outer s, or in no orbital, as between the atoms. Most metals' empty p shells aren't projected on, so their neighbours' counts and shares take in part of that weight.", "The empty d shell of Ba is projected on for the shares, and not for the counts.", "The d shells of Ba and Lu are wide enough to take in part of the neighbours' states, so their weight in the filled states and at the Fermi level can be too high.", "r²SCAN puts Lu's filled 4f levels too high, so their centre is too shallow.", "These states are calculated without spin–orbit coupling, which would split Ba 5p and Lu 4f.", "The remaining notes are on the crystal's structure and ground state.", "Without a U, r²SCAN can turn an insulating oxide or halide with moments into a metal.", "r²SCAN can give a metal moments that are too large, or that the real one lacks, and can choose the wrong order."], "caution": "The crystal's structure or ground state is in some doubt; see the notes after the results.", "values": {"filled_shells": {"Ba 5p": {"electrons_per_atom": 5.9, "centre_eV": -12.1, "lower_mark_eV": -12.3, "upper_mark_eV": -11.4}, "Lu 5d": {"electrons_per_atom": 1.3, "centre_eV": -3.32, "lower_mark_eV": -5.4, "upper_mark_eV": -1.8}, "Lu 4f": {"electrons_per_atom": 14.0, "centre_eV": -2.43, "lower_mark_eV": -3.0, "upper_mark_eV": -1.7}, "Tc 4d": {"electrons_per_atom": 4.3, "centre_eV": -5.53, "lower_mark_eV": -6.5, "upper_mark_eV": -1.2}, "O 2p": {"electrons_per_atom": 5.0, "centre_eV": -3.1, "lower_mark_eV": -5.6, "upper_mark_eV": -1.5}}, "states_at_the_fermi_level_per_eV_per_atom": 0.14, "mean_states_per_eV_per_atom_in_ranges_from_the_fermi_level": {"−1.5 to 0 eV": 0.28, "−0.3 to 0 eV": 0.21, "0 to 0.3 eV": 0.29, "0 to 1.5 eV": 0.22}, "shares_at_the_fermi_level_percent": {"Tc 4d": 51, "O 2p": 38, "Ba 5d": 4, "Lu 5d": 3, "Lu 4f": 1, "the rest": 2}, "states_at_the_fermi_level_per_eV_per_atom_of_its_element": {"Ba 5d": 0.029, "Lu 5d": 0.028, "Lu 4f": 0.01, "Tc 4d": 1.06, "O 2p": 0.087}}, "structure": {"cell": {"a": 5.949, "c": 7.256}, "sites": [["Ba", "1a", 0, 0, 0], ["Ba", "2d", "1/3", "2/3", 0.3209], ["Lu", "2d", "1/3", "2/3", 0.8316], ["Tc", "1b", 0, 0, 0.5], ["O", "3e", 0.5, 0, 0], ["O", "6i", 0.1541, 0.8459, 0.6493]], "relaxed_in": "r²SCAN", "starting_structure": "a guess, made by putting other elements into another crystal's structure, and relaxing or resizing it with learned potentials"}, "ground_state": {"method": "r²SCAN", "program": "our DFT code", "energy_above_hull_meV_per_atom": 0, "magnetic_order": "ferromagnetic", "kind_of_order_is_decided_in_this_method": false}, "notes_on_the_results": {"notes": ["Within 1.5 eV of the Fermi level the density of states, per eV and atom and averaged over about 0.1 eV, is highest (1.13) at the lower end of that range. Unaveraged, it is under 0.002, as in a gap or a very light band, from about −0.88 to −0.47 eV.", "The remaining notes are on the crystal's structure and ground state.", "The magnetic order is undecided, since the lowest states are too close to rank with confidence.", "The Tc ions lie on a symmetry axis and, by a rough count from the net moment, may have their d level partly filled. Uniform strains that split it led to no clearly lower state, but no run started from a Jahn–Teller distortion that alternates from ion to ion. So r²SCAN could have missed a gap that needs such a distortion, or an order of the orbitals or charges."]}, "run_times": {"this_property": ["Our DFT code, r²SCAN single point with density of states, 2 runs (15 atoms, 245 k-points, 1,521-point k-mesh for the density of states, spin-polarised): 40 to 79 s each on 16 vCPUs.", "Of these, the runs added for the analysis of the shells (methods run: r²SCAN) used 21 vCPU-minutes.", "Of these, the runs added for the analysis of the Fermi level (methods run: r²SCAN) used 11 vCPU-minutes.", "A calculation may also rest on runs that weren't added for it."]}}